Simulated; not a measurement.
{"material": "F-43m GaSb(100) on Amm2 BaTiO₃(100)", "family": "junctions of semiconductors and insulators", "design": {"substrate": "BaTiO3 Amm2", "film": "GaSb", "fit": 1}, "method": "One abrupt interface between two stoichiometric slabs in vacuum, at 0 K, with the film strained to the substrate. Indices are on the axes of each space group's standard setting. Each crystal was relaxed beforehand in r²SCAN+rVV10 in VASP. The learned potential PET-MAD ranked its faces and endings, and with D3 chose the arrangement, and but for magnetic metals and some other magnets set the film's thinning and inner displacements and each slab's far face, which DFT holds as they are. r²SCAN+rVV10 in our DFT code (PAW, 480 eV, dipole correction) relaxed up to 6 Å on each side of the interface, and the same atoms of each slab alone, for up to three pairs of endings. The values are those of the pair with the highest work of separation less the cost of its two cuts, which is the potential's less what the bare slabs gain in DFT. Band edges are those of the unstrained bulk crystals in HSE06, plus any spin–orbit shift from r²SCAN in VASP, lined up by the atoms' potentials in each slab's middle, and followed to the interface along any field there.", "check_against_measurements": {"summary": "The valence offsets were compared with published measurements on 103 pairs, whatever face was measured, and the conduction offsets on 40, many of them derived from measured gaps. They were 0.91 and 0.93 eV off (root mean square). Half of the valence offsets were within 0.38 eV, but 19 missed by over 1 eV, and the worst by 3.9 eV. Sorted afterwards, those with a face that is said to be made neutral by a partly filled plane, or with a warning of a field, did no better than predicting no change, and those with a gap of over 6 eV were about 1.2 eV off. The work and the dipole are unchecked. About a fifth of the library was added after this comparison: most of its magnets, ordered alloys and semimetals, every crystal of over 24 atoms, and those with Pr, Nd or a noble gas.", "properties": {"valence offset": {"bar": "missed, with a mean error in a change of 0.92 eV, against a bar of 0.35 and 1.76 for predicting no change", "least_change_taken_as_resolved": "0.95 eV"}, "conduction offset": {"bar": "missed, with a mean error in a change of 0.70 eV, against a bar of 0.35 and 1.42 for predicting no change", "least_change_taken_as_resolved": "0.95 eV"}}}, "known_limit": "Our DFT code often warns that a k-mesh, which is shifted off Γ, lacks the crystal's symmetry. For 107 bulk crystals with that warning, the HSE06 gaps were within 0.1 eV of VASP's. Its effect on the slabs is untested.", "warnings": ["Nothing tests how far the two crystals would react in time, or whether this interface could be grown. Other faces, endings or oxygen contents can give very different values."], "caution": "Some of these results are doubtful; see the notes after them.", "substrate": {"formula": "BaTiO3", "space_group": "Amm2", "lattice_lengths_A": [3.972, 5.668, 5.683], "face": "(100)", "cells_in_the_ending": 1, "outer_planes_before_relaxing": "TiO₂, BaO at 2.0 Å", "on_the_relaxed_bare_face": "each element's outermost atom lies at a depth of 0.0 Å for O, 0.1 Å for Ti and 1.9 Å for Ba", "hse06_gap_eV": 3.52, "r2scan_rvv10_gap_without_spin_orbit_coupling_eV": 2.44, "spin_orbit_coupling_included": true, "bare_ionisation_energy_eV": 7.51, "bare_electron_affinity_eV": 4.0}, "film": {"formula": "GaSb", "space_group": "F-43m", "lattice_lengths_A": [6.11, 6.11, 6.11], "face": "(100)", "cells_in_the_ending": 2, "outer_planes_before_relaxing": "Ga, Sb₂ at 1.5 Å", "on_the_relaxed_bare_face": "each element's outermost atom lies at a depth of 0.0 Å for Ga and 0.1 Å for Sb", "note": "The lattice lengths are the unstrained crystal's, and the bare levels the strained film's.", "hse06_gap_eV": 0.61, "r2scan_rvv10_gap_without_spin_orbit_coupling_eV": 0.49, "spin_orbit_coupling_included": true, "bare_ionisation_energy_eV": 4.48, "bare_electron_affinity_eV": 3.86}, "fit": "4 cells of GaSb(100) on 5 of BaTiO₃(100), with [01-1] along [031], in 80.5 Å² and 189 atoms; the film is strained by +4.0% and +3.7% in the plane and −3.6% along its normal", "values": {"valence_offset_eV": 3.63, "conduction_offset_eV": 0.73, "work_of_separation_J_per_m2": 0.79, "shortest_distance_across_A": 1.98, "interface_dipole_eV": 0.59, "alignment": "a broken gap (type III), with the lower conduction edge in BaTiO₃ and the higher valence edge in GaSb"}, "standard_errors": {"valence_offset_eV": 0.2, "conduction_offset_eV": 0.2, "interface_dipole_eV": 0.2}, "definitions": {"valence_offset_eV": "The film's valence edge less the substrate's.", "conduction_offset_eV": "The film's conduction edge less the substrate's.", "work_of_separation_J_per_m2": "The energy to part the interface into two relaxed slabs, with the film still strained.", "shortest_distance_across_A": "The shortest distance between an atom of the substrate and one of the film.", "interface_dipole_eV": "How far joining raises the film's levels against the substrate's, from where a common vacuum level puts them.", "standard_errors": "Rough allowances for tied endings, a field in a slab, charge in r²SCAN's bands or a semimetal's gap on the k-mesh. They aren't statistical, and leave out the method's own error."}, "search": ["the learned potential PET-MAD, with D3's dispersion, relaxed 32 placings of 4 pairs of endings, and has a work of separation of 0.80 J/m² for this one", "BaTiO₃ ends, before relaxing and in one cell of its face, in TiO₂, BaO at 2.0 Å", "GaSb(100) is made neutral by a partly filled outer plane, and ends, before relaxing and in 2 cells of its face, in Ga, Sb₂ at 1.5 Å"], "other_endings": ["in the same DFT with BaTiO₃ ending in BaO, TiO₂ at 2.0 Å, which ranks 0.10 J/m² behind: valence offset +1.93 eV, conduction offset −0.97 eV, dipole +2.50 eV and work of separation 0.68 J/m², with a bare ionisation energy of 3.91 eV for BaTiO₃ and Ga–O nearest across (its joined cell's furthest atom, of Ga, moved 1.53 Å; less sure, for a rearranged joined cell, a rearranged bare slab and the start of a reaction or of mixing)", "in the same DFT with BaTiO₃ ending in BaO, TiO₂ at 2.0 Å and GaSb ending in Sb, Ga₂ at 1.5 Å, which ranks 0.55 J/m² behind: valence offset +1.73 eV, conduction offset −1.17 eV, dipole +2.86 eV and work of separation 0.49 J/m², with a bare ionisation energy of 3.91 eV for BaTiO₃, a bare ionisation energy of 5.03 eV for GaSb and Sb–O nearest across (its joined cell's furthest atom, of Sb, moved 1.30 Å; less sure, for states deep in a bare slab's gap and a rearranged joined cell)"], "bonding": "shortest distance across 1.98 Å (Ga–O, the film's atom first); contacts within 1.17 times their covalent radii and 0.7 Å of both atoms' shortest: Ga–O 5.0 per nm² at 1.98–2.06 Å, Sb–Ti 5.0 per nm² at 2.85–3.39 Å", "structure": {"cell_A": [[-8.016, 4.013, 0.0], [-4.035, -8.027, 0.0], [0.0, 0.0, 56.0]], "symbols": "Ba O Ti O O Ba O Ti O O Ba O Ti O O Ba O Ti O O Ba O Ti O O Ba O Ti O O Ba O Ti O O Ba O Ti O O Ba O Ti O O Ba O Ti O O Ba O Ti O O Ba O Ti O O Ba O Ti O O Ba O Ti O O Ba O Ti O O Ba O Ti O O Ba O Ti O O Ba O Ti O O Ba O Ti O O Ba O Ti O O Ba O Ti O O Ba O Ti O O Ba O Ti O O Ba O Ti O O Ba O Ti O O Ga Sb Sb Ga Ga Sb Sb Ga Ga Sb Sb Ga Ga Sb Sb Ga Ga Sb Sb Ga Ga Sb Sb Ga Ga Sb Sb Ga Ga Sb Sb Ga Ga Sb Sb Ga Ga Sb Sb Ga Ga Sb Sb Ga Ga Sb Sb Ga Ga Sb Sb Ga Ga Sb Sb Ga Ga Sb Sb Ga Ga Sb Sb Ga", "substrate_atoms": 125, "positions_from_the_learned_potential_A": [[-8.03, -4.02, 7.33], [-5.97, -1.95, 7.28], [-6.05, -2.04, 9.17], [-5.99, -3.95, 9.19], [-7.97, -1.97, 9.19], [-8.03, -4.01, 11.22], [-5.97, -1.95, 11.22], [-6.07, -2.05, 13.18], [-5.98, -3.93, 13.18], [-7.95, -1.96, 13.18], [-8.03, -4.01, 15.17], [-5.97, -1.95, 15.17], [-6.07, -2.05, 17.16], [-5.98, -3.93, 17.16], [-7.95, -1.96, 17.16], [-8.03, -4.01, 19.14], [-5.97, -1.95, 19.14], [-6.07, -2.04, 21.06], [-5.98, -3.92, 21.12], [-7.93, -1.95, 21.14], [-8.0, -3.99, 23.06], [-5.98, -2.01, 23.15], [-6.12, -2.06, 25.01], [-5.85, -4.02, 25.38], [-7.96, -2.07, 24.96], [-8.02, -0.0, 7.33], [-5.96, 2.06, 7.28], [-6.04, 1.97, 9.17], [-5.98, 0.07, 9.19], [-7.96, 2.05, 9.19], [-8.02, 0.0, 11.22], [-5.96, 2.06, 11.22], [-6.06, 1.97, 13.18], [-5.97, 0.08, 13.18], [-7.94, 2.06, 13.18], [-8.02, 0.01, 15.17], [-5.96, 2.06, 15.17], [-6.06, 1.97, 17.16], [-5.97, 0.08, 17.16], [-7.94, 2.06, 17.16], [-8.02, 0.01, 19.14], [-5.96, 2.06, 19.14], [-6.06, 1.98, 21.09], [-5.96, 0.09, 21.14], [-7.92, 2.07, 21.13], [-7.94, 0.09, 23.16], [-5.95, 2.05, 23.14], [-5.92, 2.41, 25.05], [-5.98, -0.25, 25.42], [-7.71, 1.85, 25.35], [-4.02, -4.02, 7.33], [-1.96, -1.95, 7.28], [-2.04, -2.04, 9.17], [-9.99, 0.07, 9.19], [-3.95, -1.97, 9.19], [-4.02, -4.01, 11.22], [-1.96, -1.95, 11.22], [-2.05, -2.05, 13.18], [-9.98, 0.08, 13.18], [-3.94, -1.96, 13.18], [-4.02, -4.01, 15.17], [-1.96, -1.95, 15.17], [-2.05, -2.05, 17.16], [-9.98, 0.08, 17.16], [-3.94, -1.96, 17.16], [-4.02, -4.01, 19.14], [-1.96, -1.95, 19.14], [-2.05, -2.06, 21.09], [-9.97, 0.09, 21.12], [-3.92, -1.96, 21.15], [-4.04, -4.03, 23.12], [-1.87, -1.99, 23.11], [-2.16, -2.01, 25.0], [-9.86, 0.08, 25.08], [-3.9, -2.03, 24.9], [-4.01, -0.0, 7.33], [-5.98, -5.96, 7.28], [-6.06, -6.05, 9.17], [-1.97, 0.07, 9.19], [-7.98, -5.98, 9.19], [-4.01, 0.0, 11.22], [-5.98, -5.96, 11.22], [-6.08, -6.06, 13.18], [-1.96, 0.08, 13.18], [-7.96, -5.97, 13.18], [-4.01, 0.01, 15.17], [-5.98, -5.97, 15.17], [-6.08, -6.06, 17.16], [-1.96, 0.08, 17.16], [-7.96, -5.97, 17.16], [-4.01, 0.01, 19.14], [-5.98, -5.97, 19.14], [-6.08, -6.08, 21.08], [-1.96, 0.09, 21.15], [-7.94, -5.97, 21.13], [-4.07, 0.01, 23.13], [-5.96, -5.95, 23.17], [-6.22, -6.21, 25.07], [-1.95, -0.02, 24.99], [-8.0, -6.01, 25.08], [-8.01, 4.01, 7.33], [-9.98, -1.95, 7.28], [-10.07, -2.04, 9.17], [-10.0, -3.95, 9.19], [-3.96, -5.98, 9.19], [-12.04, -4.01, 11.22], [-9.98, -1.95, 11.22], [-10.08, -2.05, 13.18], [-10.0, -3.93, 13.18], [-3.95, -5.97, 13.18], [-12.05, -4.01, 15.17], [-9.98, -1.95, 15.17], [-10.08, -2.05, 17.16], [-10.0, -3.93, 17.16], [-3.95, -5.97, 17.16], [-12.05, -4.01, 19.14], [-9.98, -1.95, 19.14], [-10.08, -2.03, 21.06], [-9.98, -3.91, 21.15], [-3.94, -5.98, 21.13], [-4.04, -7.97, 23.13], [-10.02, -1.87, 23.12], [-9.95, -1.81, 24.97], [-10.02, -3.86, 24.93], [-3.79, -5.78, 25.36], [-2.82, -0.97, 48.72], [-5.06, 0.15, 48.65], [-8.59, 1.91, 48.65], [-11.86, -3.98, 47.1], [-9.84, 0.03, 47.1], [-7.84, -0.98, 45.57], [-9.85, -4.98, 45.58], [-8.85, -2.98, 44.12], [-6.83, 1.04, 44.12], [-4.83, 0.03, 42.65], [-8.83, 2.04, 42.65], [-5.83, -1.97, 41.17], [-7.85, -5.99, 41.17], [-7.84, -0.97, 39.7], [-9.86, -4.98, 39.7], [-2.82, -0.97, 38.23], [-6.83, 1.04, 38.23], [-4.83, 0.03, 36.76], [-8.83, 2.04, 36.76], [-5.83, -1.97, 35.28], [-9.84, 0.03, 35.28], [-7.84, -0.97, 33.81], [-9.86, -4.98, 33.81], [-2.82, -0.97, 32.34], [-6.83, 1.04, 32.34], [-4.83, 0.03, 30.87], [-8.82, 2.08, 30.89], [-11.83, -4.0, 29.26], [-9.86, 0.04, 29.52], [-8.2, -1.38, 28.01], [-5.8, 2.81, 27.93], [-7.08, 0.63, 26.8], [-8.84, -2.98, 48.72], [-3.07, -5.87, 48.65], [-6.6, -4.11, 48.65], [-5.84, -1.98, 47.1], [-7.85, -5.99, 47.1], [-5.85, -7.0, 45.57], [-3.83, -2.97, 45.58], [-2.82, -0.97, 44.12], [-4.84, -4.98, 44.12], [-10.85, -1.97, 42.65], [-6.84, -3.98, 42.65], [-11.86, -3.98, 41.17], [-9.84, 0.03, 41.17], [-5.85, -6.99, 39.7], [-3.83, -2.98, 39.7], [-8.85, -2.98, 38.23], [-4.84, -4.98, 38.23], [-10.85, -1.97, 36.76], [-6.84, -3.98, 36.76], [-11.86, -3.98, 35.28], [-7.85, -5.99, 35.28], [-5.85, -6.99, 33.81], [-3.83, -2.98, 33.81], [-8.85, -2.98, 32.34], [-4.84, -4.98, 32.34], [-10.88, -2.02, 30.88], [-6.82, -3.95, 30.88], [-5.83, -1.95, 29.29], [-7.82, -5.98, 29.45], [-5.81, -6.78, 27.93], [-3.5, -2.61, 27.95], [-4.6, -4.65, 26.76]], "relaxed_positions_A": [[-8.03, -4.02, 7.33], [-5.97, -1.95, 7.28], [-6.05, -2.04, 9.17], [-5.99, -3.95, 9.19], [-7.97, -1.97, 9.19], [-8.03, -4.01, 11.22], [-5.97, -1.95, 11.22], [-6.07, -2.05, 13.18], [-5.98, -3.93, 13.18], [-7.95, -1.96, 13.18], [-8.03, -4.01, 15.17], [-5.97, -1.95, 15.17], [-6.07, -2.05, 17.16], [-5.98, -3.93, 17.16], [-7.95, -1.96, 17.16], [-8.03, -4.01, 19.14], [-5.97, -1.95, 19.14], [-6.07, -2.04, 21.08], [-5.97, -3.92, 21.12], [-7.93, -1.95, 21.14], [-8.0, -3.98, 23.07], [-5.96, -2.01, 23.14], [-6.11, -2.06, 25.0], [-5.86, -4.08, 25.35], [-7.92, -2.09, 24.94], [-8.02, -0.0, 7.33], [-5.96, 2.06, 7.28], [-6.04, 1.97, 9.17], [-5.98, 0.07, 9.19], [-7.96, 2.05, 9.19], [-8.02, 0.0, 11.22], [-5.96, 2.06, 11.22], [-6.06, 1.97, 13.18], [-5.97, 0.08, 13.18], [-7.94, 2.06, 13.18], [-8.02, 0.01, 15.17], [-5.96, 2.06, 15.17], [-6.06, 1.97, 17.16], [-5.97, 0.08, 17.16], [-7.94, 2.06, 17.16], [-8.02, 0.01, 19.14], [-5.96, 2.06, 19.14], [-6.07, 1.98, 21.12], [-5.97, 0.08, 21.13], [-7.92, 2.08, 21.13], [-7.94, 0.09, 23.16], [-5.95, 2.05, 23.13], [-5.96, 2.42, 25.09], [-6.0, -0.25, 25.41], [-7.75, 1.89, 25.34], [-4.02, -4.02, 7.33], [-1.96, -1.95, 7.28], [-2.04, -2.04, 9.17], [-9.99, 0.07, 9.19], [-3.95, -1.97, 9.19], [-4.02, -4.01, 11.22], [-1.96, -1.95, 11.22], [-2.05, -2.05, 13.18], [-9.98, 0.08, 13.18], [-3.94, -1.96, 13.18], [-4.02, -4.01, 15.17], [-1.96, -1.95, 15.17], [-2.05, -2.05, 17.16], [-9.98, 0.08, 17.16], [-3.94, -1.96, 17.16], [-4.02, -4.01, 19.14], [-1.96, -1.95, 19.14], [-2.06, -2.06, 21.12], [-9.97, 0.08, 21.11], [-3.93, -1.96, 21.15], [-4.03, -4.04, 23.13], [-1.87, -2.0, 23.1], [-2.17, -1.96, 25.01], [-9.86, 0.07, 25.06], [-3.92, -2.04, 24.89], [-4.01, -0.0, 7.33], [-5.98, -5.96, 7.28], [-6.06, -6.05, 9.17], [-1.97, 0.07, 9.19], [-7.98, -5.98, 9.19], [-4.01, 0.0, 11.22], [-5.98, -5.96, 11.22], [-6.08, -6.06, 13.18], [-1.96, 0.08, 13.18], [-7.96, -5.97, 13.18], [-4.01, 0.01, 15.17], [-5.98, -5.97, 15.17], [-6.08, -6.06, 17.16], [-1.96, 0.08, 17.16], [-7.96, -5.97, 17.16], [-4.01, 0.01, 19.14], [-5.98, -5.97, 19.14], [-6.09, -6.08, 21.11], [-1.96, 0.09, 21.14], [-7.95, -5.97, 21.13], [-4.08, 0.02, 23.15], [-5.96, -5.98, 23.16], [-6.25, -6.15, 25.1], [-1.98, -0.05, 24.96], [-8.01, -6.0, 25.08], [-8.01, 4.01, 7.33], [-9.98, -1.95, 7.28], [-10.07, -2.04, 9.17], [-10.0, -3.95, 9.19], [-3.96, -5.98, 9.19], [-12.04, -4.01, 11.22], [-9.98, -1.95, 11.22], [-10.08, -2.05, 13.18], [-10.0, -3.93, 13.18], [-3.95, -5.97, 13.18], [-12.05, -4.01, 15.17], [-9.98, -1.95, 15.17], [-10.08, -2.05, 17.16], [-10.0, -3.93, 17.16], [-3.95, -5.97, 17.16], [-12.05, -4.01, 19.14], [-9.98, -1.95, 19.14], [-10.08, -2.03, 21.1], [-9.98, -3.91, 21.15], [-3.94, -5.98, 21.13], [-4.05, -7.97, 23.15], [-10.0, -1.88, 23.12], [-9.94, -1.79, 25.01], [-10.03, -3.86, 24.91], [-3.77, -5.81, 25.37], [-2.85, -0.98, 48.73], [-5.1, 0.14, 48.66], [-8.62, 1.9, 48.66], [-11.89, -3.99, 47.11], [-9.87, 0.02, 47.1], [-7.87, -0.99, 45.58], [-9.88, -4.99, 45.58], [-8.88, -2.99, 44.13], [-6.86, 1.02, 44.13], [-4.86, 0.02, 42.65], [-8.87, 2.03, 42.65], [-5.87, -1.99, 41.18], [-7.88, -6.0, 41.18], [-7.87, -0.98, 39.71], [-9.89, -5.0, 39.71], [-2.85, -0.98, 38.24], [-6.86, 1.02, 38.24], [-4.86, 0.02, 36.76], [-8.87, 2.03, 36.76], [-5.87, -1.99, 35.29], [-9.87, 0.02, 35.29], [-7.87, -0.98, 33.82], [-9.89, -5.0, 33.82], [-2.85, -0.98, 32.34], [-6.86, 1.02, 32.34], [-4.87, 0.0, 30.86], [-8.84, 2.08, 30.88], [-11.85, -4.02, 29.26], [-9.9, 0.04, 29.55], [-8.31, -1.38, 27.96], [-5.82, 2.76, 27.91], [-7.11, 0.61, 26.81], [-8.87, -2.99, 48.73], [-3.11, -5.88, 48.66], [-6.63, -4.12, 48.66], [-5.87, -1.99, 47.11], [-7.88, -6.0, 47.1], [-5.88, -7.01, 45.58], [-3.86, -2.98, 45.58], [-2.85, -0.98, 44.13], [-4.87, -5.0, 44.13], [-10.88, -1.99, 42.65], [-6.87, -3.99, 42.65], [-11.89, -3.99, 41.18], [-9.87, 0.02, 41.18], [-5.88, -7.0, 39.71], [-3.86, -2.99, 39.71], [-8.88, -2.99, 38.24], [-4.87, -5.0, 38.24], [-10.88, -1.99, 36.76], [-6.87, -3.99, 36.76], [-11.89, -3.99, 35.29], [-7.88, -6.0, 35.29], [-5.88, -7.0, 33.82], [-3.86, -2.99, 33.82], [-8.88, -2.99, 32.34], [-4.87, -5.0, 32.34], [-10.92, -2.04, 30.88], [-6.85, -3.96, 30.86], [-5.89, -1.97, 29.26], [-7.83, -6.01, 29.45], [-5.83, -6.8, 27.89], [-3.52, -2.59, 27.94], [-4.58, -4.66, 26.78]], "largest_force_eV_per_A": 0.061}, "notes_on_the_results": {"warnings": ["The slab of BaTiO₃ carries a field, by which its levels are put 0.24 eV lower at the interface than in its middle. The values are less sure for that.", "GaSb's bare levels, and so the dipole, are those of its partly filled plane, and may be far from a real surface's. So may the line-up, where the crystals hardly bond.", "In r²SCAN's narrower gaps the two crystals' bands overlap, so charge that passes between them may make the offsets too small.", "The crystals have begun to react or mix, and the values include that. These atoms have lost at least half of their shortest bonds to their own crystal, and are bonded to the other: 3 O of BaTiO₃ (from Ti to Ga).", "Alone, the slab of GaSb has rearranged, moving an atom of Ga by 1.2 Å. Its bare levels are that slab's, and the work is measured against it."]}, "run_times": ["structure search with the learned potential PET-MAD and D3 (189 atoms): 648 s on 16 vCPUs (AMD EPYC).", "r²SCAN+rVV10 potentials and edges of a bulk crystal in our DFT code, 2 runs (2 to 5 atoms): 4 to 17 s each on 16 vCPUs (AMD EPYC, Intel Xeon).", "HSE06 band edges of a bulk crystal in our DFT code, 2 runs (2 to 5 atoms): 8 to 19 s each on 16 vCPUs (AMD EPYC, Intel Xeon).", "r²SCAN+rVV10 relaxation of a slab in our DFT code, 9 runs (64 to 189 atoms): 45 to 3,879 s each on 16 vCPUs (AMD EPYC, Intel Xeon).", "r²SCAN+rVV10 single point of a slab in our DFT code, 3 runs (189 atoms): 272 to 643 s each on 60 vCPUs (AMD EPYC, Intel Xeon).", "r²SCAN+rVV10 single point of a slab in our DFT code, 4 runs (64 to 125 atoms): 69 to 148 s each on 16 vCPUs (AMD EPYC, Intel Xeon)."]}